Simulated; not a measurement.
{"series": "The size of In on a site of Ga in crystals with a gap, at the charge 0", "what_changes": "the host", "about": "These values are gathered from the members' own records, and the series may have further members that aren't given here. A pair of members is compared in the methods that have both. The methods disagree on it if two put it in opposite orders, each by more than any stated margin, and it's otherwise too close to tell if one is within that margin. Signs are counted likewise. A percentage is null where the mean size is within the margin. Agreement between methods doesn't show that they're right.", "quantities": [{"quantity": "the relaxation volume, in Å³", "methods_and_checks": ["Plane-wave PAW DFT, from supercells' stresses, with each method on its own lattice. Against measurements, and as a share of their mean size, HSE06 missed the volumes of 12 dopants in Si, Ge, GaAs and diamond by 20% on average, the pressure shifts of 16 levels in Si, Ge, GaAs and InP by 19%, and the traceless dipoles of 6 defects in Si and diamond by 26%, with every clear sign right. Most of those levels' shifts are largely the band's own. No other host was checked, and so no oxide or nitride."], "members": [{"member": "crystalline InGaZnO4 with Ga and Zn ordered", "HSE06": 8.9, "DD-r²SCAN": 8.7, "r²SCAN": 8.8}, {"member": "wurtzite GaN", "HSE06": 7.3, "DD-r²SCAN": 7.3, "r²SCAN": 7.5}, {"member": "zinc-blende GaP", "HSE06": 9.6, "DD-r²SCAN": 9.8, "r²SCAN": 10.0}, {"member": "β-Ga2O3", "HSE06": 8.5, "DD-r²SCAN": 8.4, "r²SCAN": 8.6}], "agreement": {"margin": 0.7, "all methods": {"on_each_member's_sign": {"agree": 4, "disagree": 0}, "on_each_pair's_order": {"agree": 4, "disagree": 0, "too_close_to_tell": 2}}, "DD-r²SCAN against HSE06": {"on_each_member's_sign": {"agree": 4, "disagree": 0}, "on_each_pair's_order": {"agree": 4, "disagree": 0, "too_close_to_tell": 2}, "mean_difference": -0.025, "mean_absolute_difference_as_percent_of_the_mean_size": 1.5, "mean_absolute_difference_in_changes_between_members_as_percent_of_their_mean_size": 17.8}, "r²SCAN against HSE06": {"on_each_member's_sign": {"agree": 4, "disagree": 0}, "on_each_pair's_order": {"agree": 4, "disagree": 0, "too_close_to_tell": 2}, "mean_difference": 0.15, "mean_absolute_difference_as_percent_of_the_mean_size": 2.3, "mean_absolute_difference_in_changes_between_members_as_percent_of_their_mean_size": 21.9}}}]}